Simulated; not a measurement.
{"formula": "CmB3O6", "space_group": "C2/c", "property": "altermagnetism and spin splitting", "method": {"name": "r²SCAN", "program": "dft", "known_error": "Its classing of a given order agreed with a second analysis for all 137 antiferromagnets in our tests, so it is as sure as the calculated order and structure."}, "notes": ["These values belong to the calculated collinear order, which may well not be the real one, and another order would have others.", "The values leave out spin–orbit coupling.", "The remaining notes are on the crystal's structure and ground state.", "Nearly all the compounds of Cm from which the hull is built are copies of like elements' compounds, so a missing competing phase is likelier than usual.", "The gap in r²SCAN is typically 20 to 30% too narrow, by our tests.", "With spin–orbit coupling a gap in r²SCAN is usually too narrow, so it needn't be nearer the real one than the gap without.", "r²SCAN can choose the wrong magnetic order, or give one to a crystal that really has none."], "caution": "The crystal's structure or ground state is in some doubt; see the notes after the results.", "structure": {"cell": {"a": 9.788, "b": 8.096, "c": 6.351, "beta": 126.61}, "sites": [["Cm", "4e", 0, 0.2011, 0.25], ["B", "4e", 0, 0.7791, 0.25], ["B", "8f", 0.2256, 0.4335, 0.085], ["O", "8f", 0.1019, 0.3131, 0.9929], ["O", "8f", 0.1054, 0.112, 0.7115], ["O", "8f", 0.2005, 0.411, 0.5027]], "relaxed_in": "r²SCAN", "starting_structure": "a guess, made by putting other elements into another crystal's structure, with its cell estimated from like compounds, by learned potentials and a fit to DFT's volumes"}, "values": {"is_altermagnet": false, "largest_spin_moment_within_a_sphere_μB": 6.46}, "ground_state": {"method": "r²SCAN", "program": "dft", "energy_above_hull_meV_per_atom": 16, "magnetic_order": "antiferromagnetic"}, "notes_on_the_results": {"notes": ["In the calculated order, spins are opposed in all of the Cm–Cm pairs at 4.02 Å and in all at 4.55 Å. The real crystal's pattern can be another.", "It isn't an altermagnet, since an inversion takes one spin's atoms to the other's, which makes the two spins' bands the same at every k-point. None of the orders that were searched is one.", "The remaining notes are on the crystal's structure and ground state.", "The crystal lies 16 meV per atom above another structure of this formula, one built by analogy with a form of NdB₃O₆, in space group Pnma."]}}